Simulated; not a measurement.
{"property": "how strain changes a point defect's energies", "host": "rock-salt MgO", "formula": "MgO", "defect": "Pt on a site of Mg", "symbol": "Pt_Mg", "method": "Plane-wave PAW DFT, in a supercell of 160 sites with one k-point away from Γ, Gaussian smearing of 0.01 eV and no symmetry, at 0 K and without vibrations, dispersion or spin–orbit coupling. Each charge starts from its own lowest site, structure and spin, which a search of many sites, rebonded shapes and random moves had found in r²SCAN and HSE06, without strain. HSE06 relaxed the atoms to 0.005 eV/Å without strain, and to 0.01 at each strain of the series. DD-r²SCAN and r²SCAN each moved the atoms again, without strain. Each method has its own lattice and elastic constants, and its cutoff's middle is 510 eV in HSE06, 570 eV in DD-r²SCAN and 570 eV in r²SCAN. DD-r²SCAN is a dielectric-dependent global hybrid on r²SCAN, whose 33.3% of exact exchange is the inverse of r²SCAN's optical permittivity. G₀W₀ gives only the slope of the host's gap, on r²SCAN's orbitals and lattice and among 6×6×6 k-points. Each relaxed cell was searched for lower electronic states, with an open shell's net spin held. A strained one starts from the unstrained structure and magnetic order, so another form may come lower under strain. Dipoles come from the stress less the perfect supercell's, averaged over the defect's own symmetry. Charged formation energies have Kumagai and Oba's correction, with r²SCAN's static permittivity and its slope in the strain. Their dipoles take the band edge's own slope, in place of the program's estimated offset.", "known_error": "Against measurements, and as a share of their mean size, HSE06 missed the volumes of 12 dopants in Si, Ge, GaAs and diamond by 20% on average, the pressure shifts of 16 levels in Si, Ge, GaAs and InP by 19%, and the traceless dipoles of 6 defects in Si and diamond by 26%, with every clear sign right. Most of those levels' shifts are largely the band's own. No other host was checked, and so no oxide or nitride.", "definitions": "Strain and stress are positive in tension. The conventional cell's a lies along x and its b in the plane of x and y, and tensors are listed as xx, yy, zz, yz, xz and xy. The elastic dipole is minus the formation energy's slope in the strain, with the atoms' chemical potentials fixed. The relaxation volume is that energy's slope in the pressure, where 1 Å³ is 6.24 meV/GPa. It's the crystal's change of volume at a fixed number of sites. An atom's listed neighbours are only its nearest, and may leave out bonds that are over about a tenth longer. A charged defect's values depend on where its electrons go, and have the Fermi level tied to the valence band's top unless they name the conduction band. Where a strain splits either edge, dipoles and slopes take its mean, while the series takes the highest valence state and the lowest conduction one. Under biaxial strain the crystal is a film on the named plane with a free face, and under uniaxial stress a bar along the named direction with free sides, both by linear elasticity. Slopes are for the printed orientation under each equivalent plane or direction. The series takes at each sign the one that lowers the energy most, as if the defect could turn. Each charge is oriented and turned by itself, so the difference of two charges' printed slopes needn't be a level's.", "notes": ["By the search it can also take the charge -2 and -1, at which it wasn't strained.", "All the methods share a supercell and k-point that needn't have the host's symmetry. Where an unpaired electron has nearly equal orbitals to choose from, that can pick one or turn the dipole."], "host_crystal": {"space_group": "Fm-3m", "a_b_c_Å": {"HSE06": [4.202, 4.202, 4.202], "DD-r²SCAN": [4.166, 4.166, 4.166], "r²SCAN": [4.204, 4.204, 4.204]}, "volume_per_atom_Å3": {"HSE06": 9.27, "DD-r²SCAN": 9.04, "r²SCAN": 9.29}, "bulk_modulus_GPa": {"HSE06": 167, "DD-r²SCAN": 181, "r²SCAN": 167}, "elastic_constants_in_HSE06_GPa": {"C11": 306, "C12": 97, "C44": 155}, "band_gap_eV": {"HSE06": 6.55, "DD-r²SCAN": 8.94, "r²SCAN": 5.69}, "gap_under_pressure_meV_per_GPa": {"HSE06": 64.5, "DD-r²SCAN": 64.7, "r²SCAN": 61.2, "G₀W₀": 73.0}, "dipole_to_add_per_unit_charge_for_the_conduction_band_in_HSE06_eV": [10.8, 10.8, 10.8, 0.0, 0.0, 0.0]}, "states": [{"charge": 2, "net_spin_μB": 0, "structure_in_HSE06": {"point_group_within_0.1_Å": "m-3m", "in_words": "One Pt has 6 O at 2.02 Å, and lies on a site of Mg, which in the perfect crystal has 6 neighbours at a mean 2.10 Å.", "nearest_atoms_Å": ["Pt 0.00 0.00 0.00", "O -2.02 0.00 0.00", "O 0.00 2.02 0.00", "O 0.00 0.00 -2.02", "O 0.00 0.00 2.02", "O 0.00 -2.02 0.00", "O 2.02 0.00 0.00"]}, "Bader_charges_and_volumes_in_HSE06": "Pt +1.53 e and 12.0 Å³; the perfect host's Mg +1.74 e and 4.5 Å³; the perfect host's O -1.74 e and 14.1 Å³", "elastic_dipole_eV": {"HSE06": [5.0, 5.0, 5.0, 0.0, 0.0, 0.0], "DD-r²SCAN": [5.1, 5.1, 5.1, 0.0, 0.0, 0.0], "r²SCAN": [5.7, 5.7, 5.7, 0.0, 0.0, 0.0]}, "relaxation_volume_Å3": {"HSE06": 4.8, "DD-r²SCAN": 4.5, "r²SCAN": 5.5}, "relaxation_volume_with_the_Fermi_level_at_the_conduction_band_Å3": {"HSE06": 25.5, "DD-r²SCAN": 25.2, "r²SCAN": 25.1}, "slopes_of_the_formation_energy": {"meV_per_%_of_biaxial_strain": {"(0 0 1), (0 1 0), (1 0 0)": {"HSE06": -68, "DD-r²SCAN": -71, "r²SCAN": -79}}, "meV_per_%_of_strain_under_uniaxial_stress": {"[1 1 0], [1 -1 0], [1 0 -1], [0 1 1], [1 0 1], [0 1 -1]": {"HSE06": -33, "DD-r²SCAN": -33, "r²SCAN": -37}}}}, {"charge": 1, "net_spin_μB": 1, "structure_in_HSE06": {"point_group_within_0.04_Å": "4/mmm", "in_words": "One Pt has 4 O at 2.06 Å and 2 O at 2.26 Å, and lies on a site of Mg, which in the perfect crystal has 6 neighbours at a mean 2.10 Å. The largest moments, in μB, are 0.59 on Pt, 0.15 on O and 0.15 on O.", "nearest_atoms_Å": ["Pt 0.00 0.00 0.00", "O 0.00 2.06 0.00", "O 0.00 0.00 -2.06", "O 0.00 0.00 2.06", "O 0.00 -2.06 0.00", "O -2.26 0.00 0.00", "O 2.26 0.00 0.00"]}, "Bader_charges_and_volumes_in_HSE06": "Pt +1.16 e and 13.6 Å³", "elastic_dipole_eV": {"HSE06": [10.5, 2.6, 2.6, 0.0, 0.0, 0.0], "DD-r²SCAN": [11.3, 2.7, 2.7, 0.0, 0.0, 0.0], "r²SCAN": [11.3, 3.0, 3.0, 0.0, 0.0, 0.0]}, "relaxation_volume_Å3": {"HSE06": 5.0, "DD-r²SCAN": 5.0, "r²SCAN": 5.6}, "relaxation_volume_with_the_Fermi_level_at_the_conduction_band_Å3": {"HSE06": 15.3, "DD-r²SCAN": 15.3, "r²SCAN": 15.4}, "slopes_of_the_formation_energy": {"meV_per_%_of_biaxial_strain": {"(0 0 1), (0 1 0)": {"HSE06": -114, "DD-r²SCAN": -124, "r²SCAN": -124}, "(1 0 0)": {"HSE06": 15, "DD-r²SCAN": 13, "r²SCAN": 8}}, "meV_per_%_of_strain_under_uniaxial_stress": {"[1 1 0], [1 -1 0], [1 0 -1], [1 0 1]": {"HSE06": -55, "DD-r²SCAN": -58, "r²SCAN": -59}, "[0 1 1], [0 1 -1]": {"HSE06": 7, "DD-r²SCAN": 6, "r²SCAN": 4}}}}, {"charge": 0, "net_spin_μB": 2, "structure_in_HSE06": {"point_group_within_0.04_Å": "m-3m", "in_words": "One Pt has 6 O at 2.23 Å and 12 Mg at 2.98 to 2.99 Å, and lies on a site of Mg, which in the perfect crystal has 6 neighbours at a mean 2.10 Å. The largest moments, in μB, are 1.31 on Pt, 0.10 on O, 0.10 on O and 0.10 on O.", "nearest_atoms_Å": ["Pt 0.00 0.00 0.00", "O 0.00 0.00 -2.23", "O 0.00 -2.23 0.00", "O 2.23 0.00 0.00", "O -2.23 0.00 0.00", "O 0.00 2.23 0.00", "O 0.00 0.00 2.23", "Mg 2.11 -2.11 0.00", "Mg 0.00 -2.11 -2.11", "Mg 2.11 0.00 -2.11", "Mg -2.11 0.00 -2.11", "Mg 0.00 2.11 -2.11", "Mg -2.11 -2.11 0.00", "Mg 2.11 2.11 0.00", "Mg 0.00 -2.11 2.11", "Mg 2.11 0.00 2.11", "Mg -2.11 2.11 0.00", "Mg -2.11 0.00 2.11", "Mg 0.00 2.11 2.11"]}, "Bader_charges_and_volumes_in_HSE06": "Pt +0.77 e and 15.3 Å³", "elastic_dipole_eV": {"HSE06": [7.7, 7.7, 7.7, 0.0, 0.0, 0.0], "DD-r²SCAN": [8.5, 8.5, 8.5, 0.0, 0.0, 0.0], "r²SCAN": [8.0, 8.0, 8.0, 0.0, 0.0, 0.0]}, "relaxation_volume_Å3": {"HSE06": 7.4, "DD-r²SCAN": 7.5, "r²SCAN": 7.7}, "slopes_of_the_formation_energy": {"meV_per_%_of_biaxial_strain": {"(0 0 1), (0 1 0), (1 0 0)": {"HSE06": -104, "DD-r²SCAN": -119, "r²SCAN": -112}}, "meV_per_%_of_strain_under_uniaxial_stress": {"[1 1 0], [1 -1 0], [1 0 -1], [0 1 1], [1 0 1], [0 1 -1]": {"HSE06": -50, "DD-r²SCAN": -56, "r²SCAN": -53}}}}], "levels": [{"transition": "(+2/+1)", "above_the_valence_band_eV": {"HSE06": 2.73, "DD-r²SCAN": 3.66, "r²SCAN": 1.98}, "growth_of_its_distance_from_the_valence_band_meV_per_GPa": {"HSE06": 1, "DD-r²SCAN": 3, "r²SCAN": 1}, "growth_of_its_distance_from_the_conduction_band_meV_per_GPa": {"HSE06": 63, "DD-r²SCAN": 62, "r²SCAN": 61}}, {"transition": "(+1/0)", "above_the_valence_band_eV": {"HSE06": 3.31, "DD-r²SCAN": 4.23, "r²SCAN": 2.56}, "growth_of_its_distance_from_the_valence_band_meV_per_GPa": {"HSE06": 15, "DD-r²SCAN": 16, "r²SCAN": 14}, "growth_of_its_distance_from_the_conduction_band_meV_per_GPa": {"HSE06": 50, "DD-r²SCAN": 49, "r²SCAN": 48}}], "agreement_of_the_methods": "Each of the defect's volumes and slopes has 3 methods. Of the 15 that aren't close to zero, they agree on every sign, and their range is a median 11% of the largest size. They agree on the order of the charges' volumes.", "series_in_HSE06": {"hydrostatic_pressure": {"volume_change_%": [-1.5, 0.0, 1.5], "pressure_GPa": [2.59, 0.0, -2.42], "band_gap_eV": [6.718, 6.554, 6.395], "charge_+2": {"change_in_formation_energy_meV": [78, 0, -74], "the_same_at_the_conduction_band_meV": [405, 0, -393], "mean_distance_from_Pt_to_its_6_nearest_O_Å": [2.02, 2.024, 2.029]}, "charge_+1": {"change_in_formation_energy_meV": [81, 0, -77], "the_same_at_the_conduction_band_meV": [245, 0, -236], "mean_distance_from_Pt_to_its_6_nearest_O_Å": [2.119, 2.126, 2.133]}, "charge_0": {"change_in_formation_energy_meV": [118, 0, -112], "mean_distance_from_Pt_to_its_6_nearest_O_Å": [2.218, 2.227, 2.236]}, "(+2/+1)_above_the_valence_band_eV": [2.731, 2.727, 2.725], "(+1/0)_above_the_valence_band_eV": [3.348, 3.311, 3.276]}, "biaxial_strain_on_(0 0 1)_unless_another_is_named": {"strain_%": [-2.0, -1.0, 0.0, 1.0, 2.0], "stress_GPa": [-7.76, -3.63, 0.0, 3.2, 6.02], "volume_change_per_unit_strain": 1.36, "band_gap_eV": [6.792, 6.671, 6.554, 6.392, 6.232], "rise_of_the_valence_top_beyond_its_mean_slope_meV": [51, 29, 0, 15, 28], "charge_+2": {"change_in_formation_energy_meV": [250, 128, 0, -38, -80], "the_same_at_the_conduction_band_meV": [725, 361, 0, -362, -725], "mean_distance_from_Pt_to_its_6_nearest_O_Å": [2.014, 2.02, 2.024, 2.028, 2.031]}, "charge_+1": {"plane": ["(1 0 0)", "(1 0 0)", null, "(0 0 1)", "(0 0 1)"], "change_in_formation_energy_meV": [41, 18, 0, -95, -180], "the_same_at_the_conduction_band_meV": [278, 135, 0, -257, -503], "mean_distance_from_Pt_to_its_6_nearest_O_Å": [2.119, 2.123, 2.126, 2.134, 2.141]}, "charge_0": {"change_in_formation_energy_meV": [234, 110, 0, -99, -190], "mean_distance_from_Pt_to_its_6_nearest_O_Å": [2.211, 2.219, 2.227, 2.236, 2.244]}, "(+2/+1)_above_the_valence_band_eV": [2.519, 2.618, 2.727, 2.671, 2.627], "(+1/0)_above_the_valence_band_eV": [3.504, 3.403, 3.311, 3.306, 3.301]}, "uniaxial_stress_along_[1 1 0]_unless_another_is_named": {"strain_%": [-1.0, 0.0, 1.0], "stress_GPa": [-3.36, 0.0, 3.15], "volume_change_per_unit_strain": 0.65, "band_gap_eV": [6.59, 6.554, 6.438], "rise_of_the_valence_top_beyond_its_mean_slope_meV": [33, 0, 45], "charge_+2": {"change_in_formation_energy_meV": [98, 0, 57], "the_same_at_the_conduction_band_meV": [169, 0, -176], "mean_distance_from_Pt_to_its_6_nearest_O_Å": [2.022, 2.024, 2.026]}, "charge_+1": {"direction": ["[0 1 1]", null, "[1 1 0]"], "change_in_formation_energy_meV": [26, 0, -10], "the_same_at_the_conduction_band_meV": [61, 0, -126], "mean_distance_from_Pt_to_its_6_nearest_O_Å": [2.125, 2.126, 2.13]}, "charge_0": {"change_in_formation_energy_meV": [49, 0, -50], "mean_distance_from_Pt_to_its_6_nearest_O_Å": [2.223, 2.227, 2.231]}, "(+2/+1)_above_the_valence_band_eV": [2.655, 2.727, 2.661], "(+1/0)_above_the_valence_band_eV": [3.334, 3.311, 3.27]}}, "run_times": ["HSE06 relaxation and search for lower states of the perfect supercell, in the DFT code (160 atoms): 27 s on one H100.", "HSE06 relaxation and search for lower states, in the DFT code, 3 runs (160 atoms): 26 to 31 s each on one H100.", "HSE06 relaxations and searches for lower states under strain of the perfect supercell, in the DFT code, 2 runs (160 atoms): 40 to 42 s each on one H100.", "HSE06 relaxations and searches for lower states under strain of the perfect supercell, in the DFT code, 3 runs (160 atoms): 38 to 85 s each on one H200.", "HSE06 relaxations and searches for lower states under strain, in the DFT code, 3 runs (160 atoms): 154 to 177 s each on one H100.", "DD-r²SCAN relaxation and search for lower states of the perfect supercell, in the DFT code (160 atoms): 33 s on one H200.", "DD-r²SCAN relaxation and search for lower states, in the DFT code, 3 runs (160 atoms): 40 to 49 s each on one H100.", "r²SCAN relaxation and search for lower states of the perfect supercell, in the DFT code (160 atoms): 104 s on 8 vCPUs (AMD EPYC).", "r²SCAN relaxation and search for lower states, in the DFT code, 3 runs (160 atoms): 195 to 340 s each on 8 vCPUs (Intel Xeon)."]}